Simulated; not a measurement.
{"formula": "LaNi4Ga", "space_group": "Cmmm", "property": "Bader charges", "method": {"name": "r²SCAN, with Bader's analysis of the density", "program": "our DFT code", "known_error": "In our tests on over 100 crystals, our DFT code's and VASP's mean charges of an element differed by 0.01 e in the median, and by about 0.3 e at most, in perchlorates, where our DFT code's match a calculation with all the electrons."}, "notes": ["A Bader charge is not an oxidation state: in a salt it's usually smaller, and in an alloy it also counts how the atoms share the space.", "Our own script averages the atoms' charges, and gives any maximum of the density on a bond between two like atoms of a non-metal or metalloid to those atoms.", "Electrons between the atoms, as in an electride, count as an atom's unless the density has a maximum there."], "caution": "The crystal's structure or ground state is in some doubt; see the notes after the results.", "structure": {"cell": {"a": 5.12, "b": 8.486, "c": 4.022}, "sites": [["La", "2a", 0, 0, 0], ["Ni", "4f", 0.25, 0.25, 0.5], ["Ni", "4i", 0, 0.3296, 0], ["Ga", "2c", 0.5, 0, 0.5]], "relaxed_in": "r²SCAN", "starting_structure": "a guess, made by putting other elements into another crystal's structure, and relaxing or resizing it with learned potentials"}, "values": {"mean_charges_e": {"La": 1.41, "Ni": -0.36, "Ga": 0.03}, "mean_basin_volumes_Å3": {"La": 19.6, "Ni": 13.4, "Ga": 14.2}}, "ground_state": {"method": "r²SCAN", "program": "our DFT code", "energy_above_hull_meV_per_atom": 0, "magnetic_order": "none"}, "notes_on_the_results": {"notes": ["The remaining notes are on the crystal's structure and ground state.", "Learned potentials relaxed some other structures of this formula and put them higher, and DFT didn't calculate them, so one may still be lower."]}, "run_times": {"this_property": ["Our DFT code, r²SCAN single point with Bader charges (6 atoms, 960 k-points): 29 s on 4 vCPUs (AMD EPYC)."]}}